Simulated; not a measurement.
{"series": "Diffusion of S in place of Si, with one Si vacancy, along grain boundaries of CoSi2 (fluorite)", "what_changes": "the boundary", "about": "These values are gathered from the members' own records, and the series may have further members that aren't given here. A pair of members is compared in the methods that have both. The methods disagree on it if two put it in opposite orders, each by more than any stated margin, and it's otherwise too close to tell if one is within that margin. Signs are counted likewise. A percentage is null where the mean size is within the margin. Agreement between methods doesn't show that they're right.", "quantities": [{"quantity": "migration barrier in the easiest direction, in eV", "methods_and_checks": ["r²SCAN forms and saddles in the DFT code, from a learned potential's search, with the other methods as single points on those structures, scaled to their own lattices. They're at 0 K, with one defect in a small periodic cell. Each migration barrier counts from the lowest state in its own cell, so a boundary that binds the mover can have a higher one than the crystal and still carry more. A migration barrier leaves out the cost of forming the defect. Antisites weren't sought beside a guest, while one of the host's own defects stands for any small group that was found with that atom less or more. Too few measurements could be compared to pass or fail our migration barriers in conducting compounds. The mean error of r²SCAN was 1.56 eV for 3 loosely measured activation energies of guests in films of TiN (205% of their size, with all of ours too high). Such measurements disagree widely, and a film may have open gaps between its grains. "], "members": [{"member": "Σ3 (112)[1-10] symmetric tilt boundary", "r²SCAN": 1.58, "PBEsol": 1.45, "RPBE": 1.44}, {"member": "Σ9 (221)[1-10] symmetric tilt boundary", "r²SCAN": 2.16, "PBEsol": 2.02, "RPBE": 1.89}, {"member": "Σ11 (113)[1-10] symmetric tilt boundary", "note": "At the boundary a lone Si vacancy's lowest form has antisites in r²SCAN. Those weren't sought systematically beside the guest, so the pair may be only metastable, and its values don't compare with that vacancy's.", "r²SCAN": 1.63, "PBEsol": 1.63, "RPBE": 1.43}, {"member": "Σ5 (310)[001] symmetric tilt boundary", "note": "At the boundary a lone Si vacancy's lowest form has antisites in r²SCAN. Those weren't sought systematically beside the guest, so the pair may be only metastable, and its values don't compare with that vacancy's.", "r²SCAN": 2.58, "PBEsol": 2.39, "RPBE": 2.24}], "agreement": {"margin": 0.05, "all methods": {"on_each_member's_sign": {"agree": 4, "disagree": 0}, "on_each_pair's_order": {"agree": 5, "disagree": 0, "too_close_to_tell": 1}}, "PBEsol against r²SCAN": {"on_each_member's_sign": {"agree": 4, "disagree": 0}, "on_each_pair's_order": {"agree": 5, "disagree": 0, "too_close_to_tell": 1}, "mean_difference": -0.115, "mean_absolute_difference_as_percent_of_the_mean_size": 5.8, "mean_absolute_difference_in_changes_between_members_as_percent_of_their_mean_size": 16.4}, "RPBE against r²SCAN": {"on_each_member's_sign": {"agree": 4, "disagree": 0}, "on_each_pair's_order": {"agree": 5, "disagree": 0, "too_close_to_tell": 1}, "mean_difference": -0.238, "mean_absolute_difference_as_percent_of_the_mean_size": 11.9, "mean_absolute_difference_in_changes_between_members_as_percent_of_their_mean_size": 19.0}}}, {"quantity": "segregation energy of the lowest state, in eV (negative where it's bound)", "methods_and_checks": ["r²SCAN forms and saddles in the DFT code, from a learned potential's search, with the other methods as single points on those structures, scaled to their own lattices. They're at 0 K, with one defect in a small periodic cell. Each migration barrier counts from the lowest state in its own cell, so a boundary that binds the mover can have a higher one than the crystal and still carry more. A migration barrier leaves out the cost of forming the defect. Antisites weren't sought beside a guest, while one of the host's own defects stands for any small group that was found with that atom less or more. Too few measurements could be compared to pass or fail our migration barriers in conducting compounds. The mean error of r²SCAN was 1.56 eV for 3 loosely measured activation energies of guests in films of TiN (205% of their size, with all of ours too high). Such measurements disagree widely, and a film may have open gaps between its grains. "], "members": [{"member": "Σ3 (112)[1-10] symmetric tilt boundary", "r²SCAN": -0.9, "PBEsol": -0.93, "RPBE": -0.86}, {"member": "Σ9 (221)[1-10] symmetric tilt boundary", "r²SCAN": -1.76, "PBEsol": -1.81, "RPBE": -1.62}, {"member": "Σ11 (113)[1-10] symmetric tilt boundary", "note": "At the boundary a lone Si vacancy's lowest form has antisites in r²SCAN. Those weren't sought systematically beside the guest, so the pair may be only metastable, and its values don't compare with that vacancy's.", "r²SCAN": -1.52, "PBEsol": -1.62, "RPBE": -1.33}, {"member": "Σ5 (310)[001] symmetric tilt boundary", "note": "At the boundary a lone Si vacancy's lowest form has antisites in r²SCAN. Those weren't sought systematically beside the guest, so the pair may be only metastable, and its values don't compare with that vacancy's.", "r²SCAN": -2.47, "PBEsol": -2.3, "RPBE": -2.12}], "agreement": {"margin": 0.05, "all methods": {"on_each_member's_sign": {"agree": 4, "disagree": 0}, "on_each_pair's_order": {"agree": 6, "disagree": 0}}, "PBEsol against r²SCAN": {"on_each_member's_sign": {"agree": 4, "disagree": 0}, "on_each_pair's_order": {"agree": 6, "disagree": 0}, "mean_difference": -0.0025, "mean_absolute_difference_as_percent_of_the_mean_size": 5.3, "mean_absolute_difference_in_changes_between_members_as_percent_of_their_mean_size": 16.8}, "RPBE against r²SCAN": {"on_each_member's_sign": {"agree": 4, "disagree": 0}, "on_each_pair's_order": {"agree": 6, "disagree": 0}, "mean_difference": 0.18, "mean_absolute_difference_as_percent_of_the_mean_size": 10.8, "mean_absolute_difference_in_changes_between_members_as_percent_of_their_mean_size": 19.8}}}, {"quantity": "migration barrier in the easiest direction less the perfect crystal's, in eV", "methods_and_checks": ["r²SCAN forms and saddles in the DFT code, from a learned potential's search, with the other methods as single points on those structures, scaled to their own lattices. They're at 0 K, with one defect in a small periodic cell. Each migration barrier counts from the lowest state in its own cell, so a boundary that binds the mover can have a higher one than the crystal and still carry more. A migration barrier leaves out the cost of forming the defect. Antisites weren't sought beside a guest, while one of the host's own defects stands for any small group that was found with that atom less or more. Too few measurements could be compared to pass or fail our migration barriers in conducting compounds. The mean error of r²SCAN was 1.56 eV for 3 loosely measured activation energies of guests in films of TiN (205% of their size, with all of ours too high). Such measurements disagree widely, and a film may have open gaps between its grains. "], "members": [{"member": "Σ3 (112)[1-10] symmetric tilt boundary", "r²SCAN": -0.5, "PBEsol": -0.42, "RPBE": -0.29}, {"member": "Σ9 (221)[1-10] symmetric tilt boundary", "r²SCAN": 0.08, "PBEsol": 0.15, "RPBE": 0.16}, {"member": "Σ11 (113)[1-10] symmetric tilt boundary", "note": "At the boundary a lone Si vacancy's lowest form has antisites in r²SCAN. Those weren't sought systematically beside the guest, so the pair may be only metastable, and its values don't compare with that vacancy's.", "r²SCAN": -0.46, "PBEsol": -0.23, "RPBE": -0.3}, {"member": "Σ5 (310)[001] symmetric tilt boundary", "note": "At the boundary a lone Si vacancy's lowest form has antisites in r²SCAN. Those weren't sought systematically beside the guest, so the pair may be only metastable, and its values don't compare with that vacancy's.", "r²SCAN": 0.49, "PBEsol": 0.52, "RPBE": 0.51}], "agreement": {"margin": 0.05, "all methods": {"on_each_member's_sign": {"agree": 4, "disagree": 0}, "on_each_pair's_order": {"agree": 5, "disagree": 0, "too_close_to_tell": 1}}, "PBEsol against r²SCAN": {"on_each_member's_sign": {"agree": 4, "disagree": 0}, "on_each_pair's_order": {"agree": 5, "disagree": 0, "too_close_to_tell": 1}, "mean_difference": 0.103, "mean_absolute_difference_as_percent_of_the_mean_size": 26.8, "mean_absolute_difference_in_changes_between_members_as_percent_of_their_mean_size": 17.4}, "RPBE against r²SCAN": {"on_each_member's_sign": {"agree": 4, "disagree": 0}, "on_each_pair's_order": {"agree": 5, "disagree": 0, "too_close_to_tell": 1}, "mean_difference": 0.118, "mean_absolute_difference_as_percent_of_the_mean_size": 30.7, "mean_absolute_difference_in_changes_between_members_as_percent_of_their_mean_size": 18.5}}}, {"quantity": "activation energy of that mover's dilute flux in the easiest direction less the perfect crystal's, in eV (with the segregation energy counted)", "methods_and_checks": ["r²SCAN forms and saddles in the DFT code, from a learned potential's search, with the other methods as single points on those structures, scaled to their own lattices. They're at 0 K, with one defect in a small periodic cell. Each migration barrier counts from the lowest state in its own cell, so a boundary that binds the mover can have a higher one than the crystal and still carry more. A migration barrier leaves out the cost of forming the defect. Antisites weren't sought beside a guest, while one of the host's own defects stands for any small group that was found with that atom less or more. Too few measurements could be compared to pass or fail our migration barriers in conducting compounds. The mean error of r²SCAN was 1.56 eV for 3 loosely measured activation energies of guests in films of TiN (205% of their size, with all of ours too high). Such measurements disagree widely, and a film may have open gaps between its grains. "], "members": [{"member": "Σ3 (112)[1-10] symmetric tilt boundary", "r²SCAN": -1.4, "PBEsol": -1.35, "RPBE": -1.15}, {"member": "Σ9 (221)[1-10] symmetric tilt boundary", "r²SCAN": -1.68, "PBEsol": -1.66, "RPBE": -1.47}, {"member": "Σ11 (113)[1-10] symmetric tilt boundary", "note": "At the boundary a lone Si vacancy's lowest form has antisites in r²SCAN. Those weren't sought systematically beside the guest, so the pair may be only metastable, and its values don't compare with that vacancy's.", "r²SCAN": -1.98, "PBEsol": -1.85, "RPBE": -1.63}, {"member": "Σ5 (310)[001] symmetric tilt boundary", "note": "At the boundary a lone Si vacancy's lowest form has antisites in r²SCAN. Those weren't sought systematically beside the guest, so the pair may be only metastable, and its values don't compare with that vacancy's.", "r²SCAN": -1.98, "PBEsol": -1.78, "RPBE": -1.61}], "agreement": {"margin": 0.05, "all methods": {"on_each_member's_sign": {"agree": 4, "disagree": 0}, "on_each_pair's_order": {"agree": 5, "disagree": 0, "too_close_to_tell": 1}}, "PBEsol against r²SCAN": {"on_each_member's_sign": {"agree": 4, "disagree": 0}, "on_each_pair's_order": {"agree": 5, "disagree": 0, "too_close_to_tell": 1}, "mean_difference": 0.1, "mean_absolute_difference_as_percent_of_the_mean_size": 5.7, "mean_absolute_difference_in_changes_between_members_as_percent_of_their_mean_size": 30.4}, "RPBE against r²SCAN": {"on_each_member's_sign": {"agree": 4, "disagree": 0}, "on_each_pair's_order": {"agree": 5, "disagree": 0, "too_close_to_tell": 1}, "mean_difference": 0.295, "mean_absolute_difference_as_percent_of_the_mean_size": 16.8, "mean_absolute_difference_in_changes_between_members_as_percent_of_their_mean_size": 28.4}}}]}